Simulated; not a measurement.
{"formula": "FrPbCl3", "space_group": "P4/mbm", "property": "orbital make-up of the electronic states", "method": {"name": "r²SCAN+rVV10, with Löwdin's projections of the states", "program": "our DFT code", "known_error": "In our tests on 61 crystals, our DFT code and VASP agreed within 0.05 eV on a centre and 1 point on a share nine times in ten, but another choice of orbitals often changes a share by 10 to 60% of itself, and typically moves a centre by 0.1 eV, or by 0.3 for an early metal's d and 0.7 for a metal's p."}, "notes": ["Our DFT code projects the states on free atoms' orbitals, made orthogonal by Löwdin's method, and our own script averages over energy, so counts and shares are approximate.", "A shell's centre is the mean energy of the middle 80% of its filled states, over all its element's atoms, and its marks are the means around their 10% and 90% points. Its count includes its share of the bonds, so a formally empty shell has one too.", "Energies are from the valence-band top, and states are counted down to −17 eV. A shell may have gaps between its marks, so its centre is a mean and needn't be a level. Weight in a distant band can pull a mark far out, and the centre too.", "The shares of the highest filled and the lowest empty state are means over any states that are degenerate with them. Those within 0.3 eV can differ, since a flatter band nearby can outweigh that state.", "The rest of the states lies in shells that aren't named, such as most elements' outer s, or in no orbital, as between the atoms. Most metals' empty p shells aren't projected on, so their neighbours' counts and shares take in part of that weight.", "These states are calculated without spin–orbit coupling, which would split Pb 6p.", "The remaining notes are on the crystal's structure and ground state.", "Nearly all the compounds of Fr from which the hull is built are copies of like elements' compounds, so a missing competing phase is likelier than usual.", "Without spin–orbit coupling, the gap in r²SCAN+rVV10 of a halide of Tl or Pb is typically about 10% too narrow.", "With spin–orbit coupling a gap in r²SCAN+rVV10 is usually too narrow, so it needn't be nearer the real one than the gap without."], "structure": {"cell": {"a": 7.863, "c": 5.714}, "sites": [["Fr", "2c", 0, 0.5, 0.5], ["Pb", "2a", 0, 0, 0], ["Cl", "2b", 0, 0, 0.5], ["Cl", "4g", 0.1997, 0.6997, 0]], "relaxed_in": "r²SCAN+rVV10", "starting_structure": "a guess, made by putting other elements into another crystal's structure, with its cell estimated from like compounds, by learned potentials and a fit to DFT's volumes"}, "values": {"filled_shells": {"Pb 6s": {"electrons_per_atom": 2.0, "centre_eV": -6.77, "lower_mark_eV": -9.2, "upper_mark_eV": -1.3}, "Pb 6p": {"electrons_per_atom": 1.3, "centre_eV": null, "lower_mark_eV": null, "upper_mark_eV": -2.6}, "Cl 3p": {"electrons_per_atom": 5.6, "centre_eV": -2.73, "lower_mark_eV": -4.3, "upper_mark_eV": -2.0}}, "shares_within_0.3_eV_of_the_valence_band_top_percent": {"Cl 3p": 64, "Pb 6s": 31, "Pb 6p": 4, "the rest": 1}, "shares_within_0.3_eV_of_the_conduction_band_bottom_percent": {"Pb 6p": 84, "Cl 3p": 3, "the rest": 13}, "shares_of_the_highest_filled_state_percent": {"Cl 3p": 67, "Pb 6s": 33}, "shares_of_the_lowest_empty_state_percent": {"Pb 6p": 87, "the rest": 13}}, "ground_state": {"method": "r²SCAN+rVV10", "program": "our DFT code", "energy_above_hull_meV_per_atom": 2, "magnetic_order": "none"}, "notes_on_the_results": {"notes": ["Part of Pb 6p lies far down, among the s bands, which pull its lower mark down to −15.1 eV, and can pull its centre too, which comes out at −5.65 eV, so neither is given as a value."]}, "run_times": {"this_property": ["Our DFT code, r²SCAN+rVV10 single point with density of states (10 atoms, 80 k-points, 490-point k-mesh for the density of states): 18 s on 16 vCPUs (Intel Xeon)."]}}